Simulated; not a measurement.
{"formula": "La4C7", "space_group": "P2_1/c", "property": "Bader charges", "method": {"name": "r²SCAN, with Bader's analysis of the density", "program": "our DFT code", "known_error": "In our tests on over 100 crystals, our DFT code's and VASP's mean charges of an element differed by 0.01 e in the median, and by about 0.3 e at most, in perchlorates, where our DFT code's match a calculation with all the electrons."}, "notes": ["Sites are numbered by element in the order of the structure's list, and are given only where an element's atoms differ by 0.05 e or more.", "A Bader charge is not an oxidation state: in a salt it's usually smaller, and in an alloy it also counts how the atoms share the space.", "Our own script averages the atoms' charges, and gives any maximum of the density on a bond between two like atoms of a non-metal or metalloid to those atoms."], "structure": {"cell": {"a": 4.014, "b": 13.63, "c": 14.331, "beta": 99.06}, "sites": [["La", "4e", 0.1223, 0.197, 0.2856], ["La", "4e", 0.1121, 0.0392, 0.8785], ["La", "4e", 0.2823, 0.0189, 0.6118], ["La", "4e", 0.2768, 0.741, 0.9875], ["C", "4e", 0.1571, 0.1242, 0.4524], ["C", "4e", 0.1756, 0.634, 0.8141], ["C", "4e", 0.2355, 0.1083, 0.0511], ["C", "4e", 0.3154, 0.6519, 0.7387], ["C", "4e", 0.3855, 0.6727, 0.6529], ["C", "4e", 0.4091, 0.1023, 0.1371], ["C", "4e", 0.421, 0.5848, 0.2772]], "relaxed_in": "r²SCAN", "starting_structure": "a guess, made by putting other elements into another crystal's structure, and relaxing or resizing it with learned potentials"}, "values": {"mean_charges_e": {"La": 1.77, "C": -1.01}, "charges_of_unlike_sites_e": {"La1": 1.74, "La2": 1.81, "La3": 1.76, "La4": 1.77, "C1": -2.01, "C2": -0.66, "C3": -0.69, "C4": -1.07, "C5": -0.8, "C6": -1.11, "C7": -0.74}, "mean_basin_volumes_Å3": {"La": 21.4, "C": 15.5}}, "ground_state": {"method": "r²SCAN", "program": "our DFT code", "energy_above_hull_meV_per_atom": 0, "magnetic_order": "none"}, "notes_on_the_results": {"notes": ["The remaining notes are on the crystal's structure and ground state.", "An estimate puts this formula's other structure higher. It rests on a stored DFT result in our DFT code's r²SCAN+rVV10, shifted by a fit to the scale of our DFT code's r²SCAN. Only the shift depends on a structure that a learned potential relaxed.", "At its size, the gap in r²SCAN is typically 20 to 40% too narrow, by our tests, and can be under half the real one."]}, "run_times": {"this_property": ["Our DFT code, r²SCAN single point with Bader charges (44 atoms, 56 k-points): 38 s on 16 vCPUs (AMD EPYC)."]}}